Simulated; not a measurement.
{"formula": "Ba2Ga(OH)7", "space_group": "C2/c", "property": "effective masses", "method": {"name": "r²SCAN without spin–orbit coupling or phonons, as the bare bands' conductivity masses, averaged over each edge's carriers at 300 K", "program": "The DFT code and BoltzTraP2 26.3.1", "known_error": "We have no test on bands as narrow as its holes', whose masses depend strongly on the functional, and whose real carriers often hop as small polarons, while in our tests the electrons' masses of 12 semiconductors were 8% off HSE06's."}, "notes": ["A carrier's mass is the harmonic mean over directions.", "The distance to the next band is the least at one k-point, among the states within 0.1 eV of the edge.", "The remaining notes are on the crystal's structure and ground state.", "The gap in r²SCAN is typically 20 to 30% too narrow, by our tests."], "values": {"electron_mass_mₑ": 0.45, "electron_masses_by_direction_mₑ": {"at 2° from [101]": 0.44, "along b": 0.45, "at 9° from [10−1]": 0.46}, "electron_density_of_states_mass_mₑ": 0.44, "effective_density_of_conduction_states_at_300_K_per_cm3": 7.4e+18, "conduction_bottom_at": "Γ", "distance_to_the_next_conduction_band_eV": 1.31, "hole_mass_mₑ": 11, "hole_masses_by_direction_mₑ": {"at 4° from the normal to the bc plane": 6.2, "at 4° from c": 12, "along b": 31}, "hole_density_of_states_mass_mₑ": 15, "effective_density_of_valence_states_at_300_K_per_cm3": 1.5e+21, "valence_top_at": "Γ", "distance_to_the_next_valence_band_eV": 0.0}, "structure": {"cell": {"a": 11.696, "b": 6.213, "c": 10.36, "beta": 99.69}, "sites": [["Ba", "8f", 0.1222, 0.1939, 0.6341], ["Ga", "4c", 0.25, 0.25, 0], ["O", "4e", 0, 0.4893, 0.25], ["O", "8f", 0.1084, 0.0744, 0.9042], ["O", "8f", 0.1739, 0.4772, 0.4609], ["O", "8f", 0.1917, 0.2235, 0.1718], ["H", "4e", 0, 0.3344, 0.25], ["H", "8f", 0.1112, 0.5071, 0.8851], ["H", "8f", 0.1323, 0.3299, 0.1767], ["H", "8f", 0.1411, 0.0511, 0.3691]], "relaxed_in": "r²SCAN", "starting_structure": "a guess, made by putting other elements into another crystal's structure, and relaxing or resizing it with learned potentials"}, "ground_state": {"method": "r²SCAN", "program": "dft", "energy_above_hull_meV_per_atom": 0, "magnetic_order": "none"}, "run_times": {"this_property": ["r²SCAN single point with band energies, 5 runs (34 atoms, 24 k-points): from 13 s (bands at 50 k-points) to 43 s (bands at 320 k-points) on 16 vCPUs (Intel Xeon), summing to 2.2 min.", "BoltzTraP2, band interpolation and Boltzmann transport (34 atoms, 13 bands, 549 irreducible k-points): 6 s on 4 vCPUs (Intel Xeon).", "Together these used 36 vCPU-minutes."]}}